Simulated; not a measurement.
{"formula": "Ti3RhAl2C", "space_group": "Fd-3m", "property": "Bader charges", "method": {"name": "r²SCAN, with Bader's analysis of the density", "program": "our DFT code", "known_error": "In our tests on over 100 crystals, our DFT code's and VASP's mean charges of an element differed by 0.01 e in the median, and by about 0.3 e at most, in perchlorates, where our DFT code's match a calculation with all the electrons."}, "notes": ["A Bader charge is not an oxidation state: in a salt it's usually smaller, and in an alloy it also counts how the atoms share the space.", "Our own script averages the atoms' charges, and gives any maximum of the density on a bond between two like atoms of a non-metal or metalloid to those atoms.", "Electrons between the atoms, as in an electride, count as an atom's unless the density has a maximum there."], "structure": {"origin_choice": 2, "cell": {"a": 11.559}, "sites": [["Ti", "48f", 0.4391, 0.125, 0.125], ["Rh", "16c", 0, 0, 0], ["Al", "32e", 0.2095, 0.2095, 0.2095], ["C", "16d", 0.5, 0.5, 0.5]], "relaxed_in": "r²SCAN", "starting_structure": "a guess, made by putting other elements into another crystal's structure, and relaxing or resizing it with learned potentials"}, "values": {"mean_charges_e": {"Ti": 1.38, "Rh": -3.76, "Al": 0.9, "C": -2.18}, "mean_basin_volumes_Å3": {"Ti": 10.5, "Rh": 29.7, "Al": 10.5, "C": 14.3}}, "ground_state": {"method": "r²SCAN", "program": "our DFT code", "energy_above_hull_meV_per_atom": 0, "magnetic_order": "none"}, "run_times": {"this_property": ["Our DFT code, r²SCAN single point with Bader charges (28 atoms, 6×6×6 k-mesh): 50 s on 4 vCPUs (AMD EPYC)."]}}